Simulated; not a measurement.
{"title": "Electromigration barriers: the Ni vacancy in Ni2Al3", "crystal": {"formula": "Ni2Al3", "structure": "D513", "space group": "P-3m1 (164)", "r²SCAN conventional cell's edges in Å, and its angles": [4.006, 4.006, 4.866, 90.0, 90.0, 120.0]}, "method": "Plane-wave PAW DFT in our DFT code, in a periodic cell of 135 sites, at the perfect crystal's lattice at 0 K, with no spin–orbit coupling or zero-point energy. The learned potential PET-MAD proposed the starting structures, and gives none of the values. Structures and vibrations are r²SCAN's, without spin, with 0.25 eV of Gaussian smearing and k-points about 0.26 Å⁻¹ apart. Energies are single points on an interpolated mesh that is three times as fine, extrapolated from 0.15 eV of smearing to none, each with a search for lower electronic and magnetic states at 0.30 Å⁻¹. PBEsol and RPBE take those structures, scaled to their own volumes of the crystal. The smooth cutoff's middle is 480 eV in r²SCAN and 360 eV in the others. Each energy is corrected to zero pressure, by r²SCAN's stress and bulk modulus.", "lab_check": "This method missed its lab check. The main method differed from the measured values of 12 energies of vacancies' formation and migration by 12% on average; 5 elements' activation energies of self-diffusion by 3% on average; 5 elements' diffusion coefficients at high temperatures by a factor of 6.9 on average (all too low); 7 tracers' activation energies in compounds by 27% on average (5 too high); and 4 tracers' diffusion coefficients in compounds by a factor of 110 on average (all too low). Those are in Al, Co, Cu, Mo, MoSi2, Ni2Si, Ni3Al, NiAl, TiAl and W, and we found no firm value for Ru, Rh or Ir. Only the compounds' tracers were outside our limits. Compounds were taken as exactly stoichiometric, though a slight excess of one element can move their energies by more than these misses.", "our_tests": "In r²SCAN, in five or six crystals of high symmetry, cells of over twice the size moved 24 single defects' formation energies by 2% on average (0.13 eV at most), and 10 vacancies' barriers by 2% (0.08 eV). One of those cells' 9 searches for an interstitial missed its lowest form, by 0.2 eV. Denser k-points moved such energies by under 1% on average, and prefactors by up to threefold. A second search, on another potential, repeated 20 of 20 defects' barriers, and VASP's single points differed on 13 by under 1% on average (0.04 eV at most). A search can still miss a lower form or route. ", "about": "As this defect travels it carries 1 Ni atom the other way. A migration barrier is the highest saddle of the lowest route found on which the defect advances without end, over the lowest form that has the same atoms, which needn't lie on that route. How much it carries depends on its number too, so the activation energy adds its formation energy, with atoms taken from or given to the bulk. That is an effective energy at 300 °C, with the chemical potentials that the bulk's single defects set at the exact composition. Rates are from classical harmonic transition-state theory, with the forms in equilibrium with each other, and are poor for barriers under about 0.15 eV. All methods use r²SCAN's vibrations of all the free atoms, in which any mode under 1.0 THz counts as that, but for a saddle's unstable one. Diffusion is that of a walk on the listed hops. A hop with no prefactor of its own takes that of r²SCAN's limiting one, and a form with no vibrations of its own takes the entropy of r²SCAN's lowest. The walk's count of parallel paths can be threefold off. The temperatures stand for a working chip, an accelerated test and the hottest step in making its wiring, at zero pressure. The current's force isn't calculated here. Lengths are in Å, volumes in Å³, charges in e and moments in μB. Directions have three indices. Bader charges are rough, and are left out where the program found their basins unstable.", "search": {"about": "The potential tried hops of near atoms of either element into an empty site, and of two in a chain where one alone fell back. The defect had to stay within about 5 Å across, with at most three further misplaced atoms or empty sites. It sought no saddle over 7 eV. r²SCAN screened the likely hops by single points, and refined the lowest routes by climbing-image elastic bands.", "on the potential": {"forms": 34, "elastic bands": 138}, "in r²SCAN": {"single points": 6, "relaxations": 2, "elastic bands": 2}}, "effective formation energy of its lowest form, eV": {"r²SCAN": 0.82, "PBEsol": 0.71, "RPBE": 0.69, "spread": "0.13 eV, or 17% of their mean size"}, "supercell": [[-6.009, -10.4079, 0.0], [-12.018, 0.0, 0.0], [0.0, 0.0, -14.5993]], "perfect crystal, in r²SCAN": {"Al": {"mean Bader charge": 1.83, "mean Bader volume": 7.0}, "Ni": {"mean Bader charge": -2.75, "mean Bader volume": 23.3}}, "forms, with energies over each method's lowest": [{"form": 1, "energy, eV": {"r²SCAN": 0.0, "PBEsol": 0.0, "RPBE": 0.0}, "in r²SCAN": {"parts": [{"part": "Ni vacancy", "neighbours": {"Al": "1 at 2.34, 3 at 2.38, 1 at 2.46, 3 at 2.57", "Ni": "3 at 2.74"}, "neighbours in the perfect cell": {"Al": "4 at 2.42, 1 at 2.44, 3 at 2.52", "Ni": "3 at 2.72"}, "neighbours' mean Bader charges": {"Al": 1.65, "Ni": -3.14}}], "structure": {"elements, in order": "Al81Ni53", "positions": [[-12.018, -6.8878, -9.7732], [-12.018, -4.6257, -6.5641], [-9.9723, -5.8067, -8.0207], [-12.018, -6.9393, -4.8573], [-12.018, -4.6257, -1.7053], [-10.0159, -5.7815, -3.1567], [-12.018, -6.936, 0.0045], [-12.0179, -4.6257, -11.3659], [-10.0298, -5.7735, -12.8799], [-8.0002, -6.9453, -9.7344], [-8.0006, -4.6187, -6.5749], [-6.009, -5.7779, -8.0245], [-8.0151, -6.9367, -4.8736], [-8.0132, -4.6271, -1.7116], [-6.009, -5.7846, -3.1564], [-8.0128, -6.9381, 0.0034], [-8.0042, -4.6236, -11.4469], [-6.009, -5.7836, -12.8903], [-10.059, -3.4947, -9.7732], [-10.0032, -1.15, -6.5749], [-8.0146, -2.3143, -8.0248], [-10.0143, -3.4688, -4.8573], [-10.0169, -1.1568, -1.7116], [-8.012, -2.3128, -3.1543], [-10.0172, -3.4705, 0.0045], [-10.0092, -1.1506, -11.4469], [-8.0117, -2.3127, -12.887], [-4.0177, -6.9453, -9.7344], [-4.0174, -4.6187, -6.5749], [-14.0636, -5.8068, -8.0207], [-4.0029, -6.9368, -4.8736], [-4.0047, -4.6271, -1.7116], [-14.02, -5.7815, -3.1568], [-4.0052, -6.9381, 0.0034], [-4.0138, -4.6236, -11.4469], [-14.0062, -5.7735, -12.88], [-6.009, -3.4726, -9.7251], [-6.009, -1.1564, -6.5796], [-4.0034, -2.3144, -8.0248], [-6.009, -3.4683, -4.8644], [-6.009, -1.1564, -1.7116], [-4.006, -2.3128, -3.1543], [-6.009, -3.4696, 0.0003], [-6.009, -1.1564, -11.4419], [-4.0063, -2.3126, -12.887], [-8.0148, 0.0017, -9.7251], [-14.0207, -8.1084, -6.5749], [-12.018, -9.2485, -8.0248], [-8.0112, -0.0004, -4.8644], [-14.0216, -8.0931, -1.7116], [-12.018, -9.2514, -3.1543], [-8.0123, 0.0002, 0.0003], [-14.0231, -8.1028, -11.4469], [-12.018, -9.2517, -12.887], [-1.959, -3.4946, -9.7732], [-2.0147, -1.15, -6.5749], [-12.018, -2.2636, -8.0207], [-2.0037, -3.4689, -4.8573], [-2.0011, -1.1568, -1.7116], [-12.018, -2.3139, -3.1568], [-2.0008, -3.4705, 0.0045], [-2.0087, -1.1506, -11.4469], [-12.018, -2.3299, -12.8799], [-4.0031, 0.0017, -9.7251], [-10.0153, -8.1083, -6.5749], [-8.0157, -9.2536, -8.0245], [-4.0068, -0.0004, -4.8644], [-10.0143, -8.0931, -1.7116], [-8.0098, -9.2501, -3.1564], [-4.0057, 0.0003, 0.0003], [-10.0129, -8.1028, -11.4469], [-8.0107, -9.2506, -12.8903], [0.0, 0.0136, -9.7344], [-6.009, -8.095, -6.5816], [-16.0203, -9.2536, -8.0245], [0.0, -0.0036, -4.8736], [-6.009, -8.095, -1.711], [-16.0261, -9.2501, -3.1564], [0.0, -0.0009, 0.0034], [-6.009, -8.095, -11.4457], [-16.0253, -9.2506, -12.8903], [-10.0246, -5.7766, -5.5935], [-12.0179, -4.6257, -4.1429], [-10.0127, -5.7834, -0.7092], [-12.018, -4.6256, -13.879], [-9.9941, -5.7942, -10.4455], [-8.0389, -4.6206, -9.0211], [-6.009, -5.7826, -5.5792], [-8.0137, -4.6267, -4.1551], [-6.009, -5.7824, -0.713], [-8.0137, -4.625, -13.8866], [-6.009, -5.7791, -10.4445], [-10.0241, -1.1824, -9.0211], [-8.0126, -2.3132, -5.5789], [-10.0167, -1.1574, -4.1551], [-8.0121, -2.3129, -0.7129], [-10.0152, -1.1582, -13.8866], [-8.0123, -2.313, -10.4441], [-3.9789, -4.6207, -9.0211], [-14.0114, -5.7766, -5.5935], [-4.0042, -4.6267, -4.1551], [-14.0233, -5.7834, -0.7092], [-4.0043, -4.625, -13.8866], [-14.0419, -5.7941, -10.4455], [-6.009, -1.1564, -9.0181], [-4.0053, -2.3132, -5.579], [-6.009, -1.1564, -4.1536], [-4.0058, -2.3129, -0.7129], [-6.009, -1.1564, -13.8877], [-4.0056, -2.313, -10.4442], [-14.0031, -8.0741, -9.0212], [-12.018, -9.2507, -5.579], [-14.021, -8.0929, -4.1551], [-12.018, -9.2512, -0.7129], [-14.0195, -8.0938, -13.8866], [-12.018, -9.2509, -10.4441], [-1.9939, -1.1823, -9.0212], [-12.0179, -2.3239, -5.5935], [-2.0013, -1.1574, -4.1551], [-12.018, -2.3102, -0.7092], [-2.0027, -1.1582, -13.8866], [-12.0179, -2.2887, -10.4455], [-10.0329, -8.0741, -9.0211], [-8.0115, -9.2512, -5.5792], [-10.015, -8.0929, -4.1551], [-8.0117, -9.2513, -0.713], [-10.0164, -8.0938, -13.8866], [-8.0146, -9.2529, -10.4445], [-6.009, -8.095, -9.0222], [-16.0244, -9.2512, -5.5792], [-6.009, -8.095, -4.1573], [-16.0242, -9.2513, -0.713], [-6.009, -8.095, -13.8844], [-16.0213, -9.2529, -10.4445]]}}}, {"form": 2, "energy, eV": {"r²SCAN": 0.86, "PBEsol": 0.76, "RPBE": 0.74}, "in r²SCAN": {"parts": ["Ni vacancy", "Ni vacancy", {"part": "Ni interstitial", "neighbours": {"Al": "2 at 2.46, 4 at 2.48, 2 at 2.52", "Ni": "4 at 2.80"}}], "the parts' distances from each other": [4.15, 2.92, 2.92]}}], "hops, with energies likewise": [{"hop": 1, "from form": 1, "to form": 2, "moves": ["Ni goes 2.91 Å along about ⟨211⟩, from Ni's site to off the sites"], "saddle, eV": {"r²SCAN": 2.59, "PBEsol": 2.41, "RPBE": 2.22}, "r²SCAN Vineyard prefactor from form 1, THz": 19.0}, {"hop": 2, "from form": 1, "to form": 1, "moves": ["Ni goes 2.76 Å along about ⟨-111⟩, from Ni's site to Ni's site"], "saddle, eV": {"r²SCAN": 2.72, "PBEsol": 2.62, "RPBE": 2.4}, "r²SCAN Vineyard prefactor from form 1, THz": 6.4}], "directions": {"in the basal plane": {"the hops in one period of r²SCAN's route, each in some orientation and sense": [1, 1, 1, 1], "limiting hop": {"r²SCAN": 1, "PBEsol": 1, "RPBE": 1}, "migration barrier, eV": {"r²SCAN": 2.59, "PBEsol": 2.41, "RPBE": 2.22, "spread": "0.36 eV, or 15% of their mean size"}, "activation energy, with its formation, eV": {"r²SCAN": 3.41, "PBEsol": 3.12, "RPBE": 2.92, "spread": "0.49 eV, or 16% of their mean size"}, "r²SCAN migration volume": 3.3, "rates": {"r²SCAN unstable mode, i THz": 3.8, "r²SCAN Vineyard prefactor from form 1, in the fixed cell, THz": 19.0, "prefactor with thermal expansion, as used, THz": 61.0, "log10 of the passages over one such saddle each way, per second, over the number of defects in the lowest form": {"100 °C": {"r²SCAN": -21.2, "PBEsol": -18.7, "RPBE": -16.3, "spread": 4.9}, "300 °C": {"r²SCAN": -9.0, "PBEsol": -7.4, "RPBE": -5.8, "spread": 3.2}, "400 °C": {"r²SCAN": -5.6, "PBEsol": -4.2, "RPBE": -2.9, "spread": 2.7}}}, "log10 of the defect's own diffusion coefficient at 300 °C, in cm²/s": {"r²SCAN": -24.3, "PBEsol": -22.8, "RPBE": -21.2}, "limiting saddle, in r²SCAN": {"moving atoms": [{"element": "Ni", "off the straight line": 0.34, "neighbours": {"Al": "1 at 2.24, 1 at 2.28, 1 at 2.30, 1 at 2.34", "Ni": "1 at 2.83, 1 at 2.84"}}], "structure": {"elements, in order": "Al81Ni53", "positions": [[-12.0112, -6.8942, -9.803], [-12.1389, -4.4321, -6.6655], [-9.9809, -5.8017, -8.0557], [-12.13, -6.9983, -4.2016], [-12.0083, -4.6547, -1.7304], [-9.9597, -5.7434, -3.2307], [-12.0187, -6.9374, 0.0046], [-12.0125, -4.6221, -11.3719], [-10.026, -5.7725, -12.8931], [-7.9958, -6.9496, -9.7447], [-7.9238, -4.5735, -6.5878], [-5.984, -5.7901, -8.0346], [-8.0615, -6.9124, -4.8537], [-8.0074, -4.6247, -1.7147], [-6.0023, -5.7908, -3.1616], [-8.018, -6.9369, -0.0094], [-8.0095, -4.6292, -11.4442], [-6.0095, -5.7814, -12.8905], [-10.0614, -3.489, -9.778], [-9.9945, -1.1366, -6.5777], [-8.0104, -2.2871, -8.0335], [-10.021, -3.5252, -4.8543], [-10.0177, -1.1645, -1.7162], [-8.0169, -2.3044, -3.1592], [-10.0179, -3.4763, -0.0097], [-10.002, -1.1522, -11.456], [-8.0125, -2.3171, -12.8874], [-4.0098, -6.9405, -9.7556], [-3.9994, -4.6194, -6.5748], [-14.0808, -5.8313, -8.0243], [-4.0005, -6.92, -4.9067], [-4.0452, -4.6033, -1.6923], [-14.1446, -5.7296, -3.1238], [-4.0081, -6.9377, 0.0005], [-4.0037, -4.6177, -11.4415], [-14.0042, -5.7715, -12.8797], [-6.0102, -3.4734, -9.7218], [-6.0012, -1.1315, -6.5797], [-4.002, -2.3117, -8.0228], [-5.994, -3.4587, -4.8736], [-6.0082, -1.2044, -1.6929], [-3.9928, -2.3057, -3.1586], [-6.0109, -3.4717, 0.0252], [-6.0023, -1.1615, -11.4394], [-4.0024, -2.3127, -12.887], [-8.0051, 0.0058, -9.742], [-13.9801, -8.0861, -6.5548], [-12.0316, -9.2419, -8.0364], [-7.996, -0.0051, -4.8953], [-14.0231, -8.0936, -1.7081], [-12.0392, -9.3837, -3.1212], [-8.0129, -0.0041, -0.0036], [-14.0194, -8.1027, -11.4541], [-12.0149, -9.254, -12.8901], [-1.9288, -3.5029, -9.7227], [-2.0175, -1.1404, -6.5755], [-12.0095, -2.1725, -8.0459], [-2.0139, -3.4554, -4.8575], [-1.9965, -1.1545, -1.7199], [-12.0135, -2.3215, -3.1645], [-2.0002, -3.4728, -0.008], [-2.007, -1.1608, -11.4573], [-12.0145, -2.3334, -12.8935], [-3.9969, 0.0025, -9.7266], [-9.9135, -8.2974, -6.6424], [-7.9491, -9.2755, -8.0644], [-4.0018, -0.0128, -4.8514], [-10.0343, -8.0684, -1.7385], [-8.014, -9.2423, -3.1644], [-4.0062, -0.0006, -0.0137], [-10.0006, -8.1013, -11.4677], [-8.0093, -9.2536, -12.9075], [0.0151, 0.0219, -9.7756], [-5.998, -8.0949, -6.5862], [-16.0021, -9.2413, -8.0295], [0.0068, 0.0019, -4.8768], [-6.0154, -8.0922, -1.7168], [-16.0515, -9.266, -3.1477], [-0.0031, -0.0038, -0.006], [-6.0077, -8.0891, -11.4576], [-16.0244, -9.2514, -12.8939], [-11.231, -6.4662, -6.1867], [-12.0347, -4.6349, -4.1696], [-10.0117, -5.7821, -0.7224], [-12.0205, -4.6267, -13.8936], [-9.9895, -5.7971, -10.4655], [-8.0513, -4.6256, -8.9969], [-6.0357, -5.787, -5.5862], [-7.9852, -4.6077, -4.1626], [-6.0126, -5.7813, -0.7155], [-8.0108, -4.624, -13.891], [-6.011, -5.7766, -10.4472], [-10.0115, -1.1662, -9.0332], [-8.0295, -2.332, -5.5845], [-10.0129, -1.1593, -4.1622], [-8.0126, -2.3181, -0.715], [-10.0158, -1.161, -13.8929], [-8.0116, -2.3185, -10.4442], [-3.979, -4.6175, -9.0209], [-13.9137, -5.8033, -5.5864], [-4.0124, -4.6179, -4.1621], [-14.0301, -5.781, -0.7061], [-4.0036, -4.6247, -13.8789], [-14.0292, -5.7916, -10.4437], [-6.0036, -1.1549, -9.0197], [-4.0041, -2.3097, -5.5805], [-6.0074, -1.1673, -4.1601], [-4.0068, -2.3152, -0.715], [-6.0073, -1.1587, -13.8801], [-3.9943, -2.3184, -10.4385], [-13.9985, -8.0735, -9.0262], [-11.9901, -9.1502, -5.5705], [-14.102, -8.139, -4.1177], [-12.0193, -9.2597, -0.7109], [-14.0217, -8.0957, -13.8916], [-12.008, -9.2479, -10.4512], [-1.9893, -1.1698, -9.0361], [-11.998, -2.3111, -5.5943], [-1.9911, -1.1507, -4.1588], [-12.0169, -2.3181, -0.7229], [-2.0035, -1.1615, -13.8982], [-12.0136, -2.2822, -10.4644], [-10.0221, -8.0859, -9.0508], [-7.9973, -9.2345, -5.5829], [-10.0358, -8.0889, -4.1786], [-8.0168, -9.2476, -0.7283], [-10.0178, -8.098, -13.9076], [-8.0035, -9.2586, -10.4741], [-5.9932, -8.093, -9.0353], [-16.012, -9.2431, -5.5832], [-6.0081, -8.0907, -4.1657], [-16.0303, -9.2553, -0.7094], [-6.0102, -8.095, -13.8926], [-16.0107, -9.2465, -10.4541]]}}}, "along c": {"the hops in one period of r²SCAN's route, each in some orientation and sense": [2, 1, 1], "limiting hop": {"r²SCAN": 2, "PBEsol": 2, "RPBE": 2}, "migration barrier, eV": {"r²SCAN": 2.72, "PBEsol": 2.62, "RPBE": 2.4, "spread": "0.31 eV, or 12% of their mean size"}, "activation energy, with its formation, eV": {"r²SCAN": 3.54, "PBEsol": 3.34, "RPBE": 3.1, "spread": "0.44 eV, or 13% of their mean size"}, "r²SCAN migration volume": 6.8, "rates": {"r²SCAN unstable mode, i THz": 5.1, "r²SCAN Vineyard prefactor from form 1, in the fixed cell, THz": 6.4, "prefactor with thermal expansion, as used, THz": 68.0, "log10 of the passages over one such saddle each way, per second, over the number of defects in the lowest form": {"100 °C": {"r²SCAN": -22.9, "PBEsol": -21.6, "RPBE": -18.6, "spread": 4.3}, "300 °C": {"r²SCAN": -10.1, "PBEsol": -9.2, "RPBE": -7.3, "spread": 2.8}, "400 °C": {"r²SCAN": -6.5, "PBEsol": -5.8, "RPBE": -4.2, "spread": 2.3}}}, "log10 of the defect's own diffusion coefficient at 300 °C, in cm²/s": {"r²SCAN": -24.5, "PBEsol": -23.7, "RPBE": -21.8}, "limiting saddle, in r²SCAN": {"moving atoms": [{"element": "Ni", "off the straight line": 0.0, "neighbours": {"Al": "2 at 2.21, 2 at 2.28"}, "Bader charge": -1.92, "Bader volume": 23.0}], "structure": {"elements, in order": "Al81Ni53", "positions": [[-12.1204, -7.1161, -9.7325], [-11.958, -4.6605, -6.6013], [-9.8396, -5.8834, -7.8983], [-12.0057, -6.9481, -4.8617], [-12.023, -4.6228, -1.7253], [-10.01, -5.785, -3.1412], [-12.0324, -6.9327, -0.0046], [-12.1943, -4.5241, -11.5679], [-10.0753, -5.7473, -12.8645], [-8.0424, -6.9211, -9.7118], [-7.9669, -4.5912, -6.548], [-6.0039, -5.7848, -8.0207], [-8.0074, -6.9412, -4.8683], [-8.0183, -4.6264, -1.692], [-6.0074, -5.7837, -3.151], [-8.0259, -6.9306, 0.0095], [-7.9563, -4.5657, -11.4378], [-6.0014, -5.7888, -12.8906], [-9.9125, -3.292, -9.7326], [-9.9876, -1.1417, -6.573], [-7.9862, -2.2838, -8.0105], [-10.0006, -3.4752, -4.8618], [-10.0215, -1.1572, -1.7199], [-8.0095, -2.3188, -3.1465], [-10.0274, -3.4598, -0.0046], [-10.0027, -1.1198, -11.455], [-8.0129, -2.2818, -12.8927], [-4.031, -6.9338, -9.7643], [-4.0136, -4.6191, -6.575], [-14.0769, -5.8422, -8.0279], [-3.9932, -6.9361, -4.8791], [-4.0076, -4.6241, -1.7154], [-14.0148, -5.7815, -3.1744], [-4.0149, -6.9387, -0.0206], [-4.0109, -4.6231, -11.4449], [-14.0663, -5.8169, -12.9177], [-5.9838, -3.4741, -9.7016], [-5.9874, -1.1689, -6.5649], [-3.9951, -2.3191, -8.0216], [-6.0002, -3.4692, -4.8458], [-6.0036, -1.1596, -1.7106], [-3.9971, -2.318, -3.1554], [-6.0218, -3.4718, 0.0126], [-5.9819, -1.1721, -11.4518], [-3.9982, -2.3173, -12.8913], [-8.0119, -0.0001, -9.7328], [-14.0201, -8.1262, -6.573], [-12.0302, -9.2883, -8.0105], [-8.0095, -0.0014, -4.8507], [-14.0235, -8.089, -1.7199], [-12.0115, -9.2507, -3.1465], [-8.0145, 0.0014, -0.0158], [-14.0466, -8.1241, -11.4551], [-12.0453, -9.2662, -12.8927], [-1.9721, -3.4872, -9.7531], [-2.0125, -1.1532, -6.575], [-11.9939, -2.2347, -8.0279], [-1.9892, -3.4773, -4.8758], [-2.0052, -1.1558, -1.7154], [-12.0155, -2.3186, -3.1744], [-2.0076, -3.4666, 0.002], [-2.0077, -1.1535, -11.445], [-12.0105, -2.2564, -12.9177], [-3.9893, -0.0195, -9.7017], [-10.0224, -8.1512, -6.548], [-8.0072, -9.2545, -8.0207], [-4.0017, -0.0077, -4.846], [-10.0175, -8.0892, -1.692], [-8.0099, -9.2521, -3.151], [-4.0103, 0.0124, 0.0125], [-10.0391, -8.1732, -11.4378], [-8.0025, -9.2547, -12.8907], [-0.0167, 0.0192, -9.7642], [-6.0168, -8.0905, -6.5743], [-16.051, -9.2359, -8.0139], [0.0042, -0.0123, -4.879], [-6.0179, -8.0899, -1.711], [-16.0295, -9.2483, -3.1558], [-0.0044, 0.0077, -0.0206], [-6.0199, -8.0888, -11.4441], [-16.0455, -9.239, -12.9007], [-10.0012, -5.7901, -5.5465], [-12.0095, -4.6306, -4.1579], [-10.0236, -5.7772, -0.7085], [-12.032, -4.6177, -13.9193], [-11.0169, -5.2039, -9.7336], [-8.0324, -4.6181, -9.0153], [-6.0004, -5.7832, -5.5735], [-8.0015, -4.6276, -4.1367], [-6.0219, -5.7784, -0.705], [-8.0472, -4.6269, -13.8433], [-6.0452, -5.7766, -10.4471], [-10.0257, -1.091, -9.015], [-8.0024, -2.3061, -5.5696], [-10.0126, -1.1608, -4.1584], [-8.017, -2.313, -0.7081], [-10.0139, -1.1448, -13.8961], [-7.9497, -2.2896, -10.4506], [-3.9698, -4.6313, -9.0185], [-13.9859, -5.781, -5.6224], [-3.9932, -4.6295, -4.1614], [-14.0316, -5.7803, -0.7297], [-4.0147, -4.6246, -13.8922], [-14.0003, -5.7899, -10.4503], [-6.0005, -1.1614, -9.0149], [-3.9945, -2.3195, -5.5796], [-6.0047, -1.1589, -4.145], [-4.0094, -2.3109, -0.7127], [-6.0055, -1.1584, -13.8948], [-3.9955, -2.3189, -10.4439], [-14.0831, -8.1185, -9.015], [-12.0191, -9.2631, -5.5696], [-14.016, -8.0949, -4.1584], [-12.0204, -9.247, -0.7081], [-14.0306, -8.1018, -13.8961], [-12.0071, -9.317, -10.4507], [-1.98, -1.185, -9.0185], [-12.0015, -2.3438, -5.6224], [-1.9934, -1.1657, -4.1614], [-12.0249, -2.3046, -0.7297], [-2.0083, -1.1495, -13.8922], [-12.001, -2.327, -10.4503], [-10.0318, -8.0811, -9.0153], [-8.0067, -9.2584, -5.5735], [-10.0081, -8.1032, -4.1367], [-8.0217, -9.2422, -0.705], [-10.0315, -8.064, -13.8433], [-8.0349, -9.2229, -10.4471], [-6.0193, -8.0891, -9.0218], [-16.0274, -9.2494, -5.5708], [-6.0057, -8.097, -4.1537], [-16.0283, -9.249, -0.7214], [-6.0205, -8.0884, -13.8861], [-16.0325, -9.2466, -10.4507]]}}}}, "for reference, copper's vacancy, calculated alike": {"migration barrier, eV": {"r²SCAN": 0.81, "PBEsol": 0.82, "RPBE": 0.69}, "activation energy, with its formation, eV": {"r²SCAN": 1.96, "PBEsol": 2.07, "RPBE": 1.68}}, "run_times": ["r²SCAN relaxation of the crystal, and its stresses in each functional, in our DFT code (5 atoms): 54 s on 16 vCPUs (AMD EPYC).", "r²SCAN relaxation in our DFT code, 2 runs (134 to 135 atoms): 12 to 76 s each on 16 vCPUs (AMD EPYC).", "r²SCAN single point, with a search for lower electronic states, in our DFT code (135 atoms): 483 s on 16 vCPUs (AMD EPYC).", "PBEsol single point, with a search for lower electronic states, in our DFT code, 5 runs (134 to 135 atoms): 18 to 25 s each on one H200.", "RPBE single point, with a search for lower electronic states, in our DFT code, 5 runs (134 to 135 atoms): 15 to 26 s each on one H200.", "r²SCAN vibrations in our DFT code, 5 runs (134 to 135 atoms): 14 to 940 s each on one H200.", "search for forms and paths on a learned potential (134 atoms): 1,191 s on 16 vCPUs (Intel Xeon).", "r²SCAN single points on proposed structures in our DFT code (134 atoms): 300 s on 16 vCPUs (AMD EPYC).", "r²SCAN relaxation in our DFT code (134 atoms): 10 s on one H200.", "r²SCAN climbing-image elastic band in our DFT code, 2 runs (134 atoms): 609 to 740 s each on 16 vCPUs (AMD EPYC, Intel Xeon).", "r²SCAN single point, with a search for lower electronic states, in our DFT code, 4 runs (134 atoms): 24 to 27 s each on one H200."]}